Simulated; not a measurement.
{"series": "Adsorption of the methylchlorosilanes on hydroxylated monoclinic HfO₂(001), with 7.6 bridging OH per nm²", "what_changes": "the number of Cl", "about": "These values are gathered from the members' own records, and the series may have further members that aren't given here. A pair of members is compared in the methods that have both. The methods disagree on it if two put it in opposite orders, each by more than any stated margin, and it's otherwise too close to tell if one is within that margin. Signs are counted likewise. A percentage is null where the mean size is within the margin. Agreement between methods doesn't show that they're right.", "quantities": [{"quantity": "adsorption energy, in eV", "methods_and_checks": ["Plane-wave PAW DFT, with one adsorbate in a periodic slab's cell. A learned potential proposed the poses, r²SCAN+rVV10 relaxed the best, and the other functionals took its lowest structure, which they relaxed again on metals and left as it was elsewhere, so another form may be lower in them. Each value is for the lowest structure found in which the adsorbate stays whole, counted from the clean slab and the free adsorbate, and is negative for binding. A member that reacted in every start, or in effect in its lowest structure, is missing. Reactions weren't searched for and no barrier was calculated, so a member with no remark on a lower product may be only metastable too. Members can also differ in their cell, as each one's coverage shows, and unlike surfaces in their slab's thickness and in how fully they're ended."], "members": [{"member": "SiMe4", "note": "0.9 per nm²; no bond to the surface; its class is unchecked against measurements", "r²SCAN+rVV10": -0.53, "rev-vdW-DF2": -0.43, "RPBE-D3": -0.57, "HSE06-D3": -0.64, "ωB97M-V": -0.57}, {"member": "SiMe3Cl", "note": "0.9 per nm²; Cl partly bonded to the surface's Hf at 3.17 Å, hydrogen-bonded; the search also met a lower product of a reaction, at -1.40 eV in r²SCAN+rVV10; its class is unchecked against measurements", "r²SCAN+rVV10": -0.66, "rev-vdW-DF2": -0.54, "RPBE-D3": -0.57, "HSE06-D3": -0.75, "ωB97M-V": -0.71}, {"member": "SiCl4", "note": "0.9 per nm²; Si bonded to the surface's O at 1.64 Å, hydrogen-bonded; its class is unchecked against measurements", "r²SCAN+rVV10": -1.7, "rev-vdW-DF2": -1.37, "RPBE-D3": -1.08, "HSE06-D3": -1.89, "ωB97M-V": -1.84}], "agreement": {"margin": 0.05, "all methods": {"on_each_member's_sign": {"agree": 3, "disagree": 0}, "on_each_pair's_order": {"agree": 2, "disagree": 0, "too_close_to_tell": 1}}, "rev-vdW-DF2 against r²SCAN+rVV10": {"on_each_member's_sign": {"agree": 3, "disagree": 0}, "on_each_pair's_order": {"agree": 3, "disagree": 0}, "mean_difference": 0.183, "mean_absolute_difference_as_percent_of_the_mean_size": 19.0, "mean_absolute_difference_in_changes_between_members_as_percent_of_their_mean_size": 19.7}, "RPBE-D3 against r²SCAN+rVV10": {"on_each_member's_sign": {"agree": 3, "disagree": 0}, "on_each_pair's_order": {"agree": 2, "disagree": 0, "too_close_to_tell": 1}, "mean_difference": 0.223, "mean_absolute_difference_as_percent_of_the_mean_size": 26.0, "mean_absolute_difference_in_changes_between_members_as_percent_of_their_mean_size": 56.4}, "HSE06-D3 against r²SCAN+rVV10": {"on_each_member's_sign": {"agree": 3, "disagree": 0}, "on_each_pair's_order": {"agree": 3, "disagree": 0}, "mean_difference": -0.13, "mean_absolute_difference_as_percent_of_the_mean_size": 13.5, "mean_absolute_difference_in_changes_between_members_as_percent_of_their_mean_size": 8.5}, "ωB97M-V against r²SCAN+rVV10": {"on_each_member's_sign": {"agree": 3, "disagree": 0}, "on_each_pair's_order": {"agree": 3, "disagree": 0}, "mean_difference": -0.0767, "mean_absolute_difference_as_percent_of_the_mean_size": 8.0, "mean_absolute_difference_in_changes_between_members_as_percent_of_their_mean_size": 8.5}}}]}